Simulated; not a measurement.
{"property": "binding of a point defect to a dislocation", "host": "Nb", "host_structure": "bcc", "dislocation": "1/2⟨111⟩ edge dislocation", "burgers_vector": "1/2⟨111⟩, 2.83 Å long", "line": "⟨112⟩", "glide_plane": "{110}", "defect": "interstitial N", "series": ["Interstitials at the 1/2⟨111⟩ edge dislocation in Nb, by defect", "Interstitial N at the dislocations of Nb, by dislocation", "Interstitial N at the 1/2⟨111⟩ edge dislocation in bcc elements, by host"], "definition": "The defect's energy in the perfect crystal less that at its best place found at the core, each over the same cell without it, so that a positive value means attraction. The defect is defined by the atoms added and removed, and may take any shape.", "cell": "A periodic cell of 414 atoms, 8.0 Å long along the line, has two straight dislocations of opposite sign. Each lies 20 Å from the nearest other, and the cell was strained to cancel its mean normal stresses across the line, which leaves shear stresses of up to 0.2 GPa. One dislocation takes the defect.", "method": "Plane-wave PAW DFT in our DFT code, at 0 K, with no vibrations or spin–orbit coupling. Every run has a cutoff of 330 eV (the middle of its fade, and below the program's default for many elements) and Gaussian smearing of 0.25 eV. PBEsol relaxed the structures, at its own lattice. The values in r²SCAN and RPBE are single points on those, scaled to each one's own volume. Each supercell's energy follows our DFT code's search for lower electronic states, magnetic ones included. The reference is a perfect supercell of 216 atoms with the same length along the line. Forces are under 0.02 eV/Å, with the atoms over 11 Å across the line from the defect held, on a 1×1×2 k-mesh that is shifted by a quarter step. Half-shifted meshes of 2×2×8 and 3×3×8 in the two cells, run from the same moments with no new search, change PBEsol's binding by +0.02 eV, which is added to each method's value. They also decide between places within 0.08 eV.", "search": "At the core the learned potential PET-MAD made 88 relaxations, from unlike hollows and other places and from random leaps. DFT relaxed 3 structures: the lowest of those. The perfect crystal was searched likewise, with 1 in DFT.", "known_errors": "This kind of calculation narrowly missed its check against measurements. r²SCAN gave 9 of 13 bindings within a factor of 1.5 (median error 18%), while H in Al, N in Fe, O in Ta and Ag in Al were 36 to 70% too weak. Differences between like cases had 13 of 16 signs right, but a median error of 53%, where 50% was allowed. That covers only the hosts Al, Fe, Ni, Cu, Ag, Ta and W. In a test with embedded-atom potentials, this cell bound a vacancy 8% more strongly in W and 2% more strongly in Fe than a cell over twice as wide. In 5 DFT repeats, a line at least half as long again changed the binding by 0.015 eV (3%) on average. In 11 random cases, a search twice as wide and from another seed changed none by over 0.03 eV (3%). On nine bindings in Al, Cu, Mo and W, eight of them in smaller cells, r²SCAN in VASP differed by 0.012 eV (2%) on average, and by at most 0.035 eV (9%). On 27 in Al, Nb and Ta it differed by 0.029 eV (4%) on average, and most for Fe, whose moments differed too: by 0.12 eV (14%) in Ta, and by 0.23 eV in Nb, where our DFT code found no binding. In 58 tests of r²SCAN, PBEsol and RPBE on small cells, these settings gave forces within 0.5% of those at 600 eV with the default cores.", "binding_energy_eV": {"PBEsol": 0.29, "r²SCAN": 0.22, "RPBE": 0.27}, "agreement": "All find attraction. They span 0.07 eV, or 27% of their mean size.", "second_code": {"about": "r²SCAN single points on the same structures and k-points, in VASP at 520 eV with its own PAW files and from the same starting moments, without the finer meshes' correction.", "binding_eV": {"VASP": 0.26, "our DFT code": 0.2}}, "by_place": {"about": "PBEsol's binding at each unlike place that it relaxed, on the relaxations' mesh, plus the finer meshes' change of the best place's binding. So the other rows can be 0.1 eV off.", "columns": ["x from the core's middle (Å)", "y", "the clean site's volume (% over the crystal's)", "nearest atoms", "binding (eV)"], "rows": [[-2.2, 0.8, 3.2, "6 Nb at 2.09–2.25 Å", 0.29], [-0.6, 2.9, 6.8, "6 Nb at 2.05–2.29 Å", 0.17], [3.6, 1.9, 4.2, "6 Nb at 2.05–2.28 Å", 0.06]]}, "structures_in_PBEsol": {"about": "Of the main states. Atoms are given in Å from the guest, with z along the line, and at the core y normal to {110}. The crystal's nearest neighbours are 2.83 Å apart. An interstitial's clean site is the six nearest atoms of the clean cell. A Löwdin charge depends on its basis, and suits only a comparison of the two places.", "clean_core": {"atoms_unlike_the_crystal's_by_common_neighbour_analysis_in_8.02_ang_of_line": {"other": 13}}, "at_the_core": {"ang_from_the_core's_middle": 2.3, "side": "on the glide plane", "clean_site's_Voronoi_volume_percent_over_the_crystal's": 3.2, "nearest_atoms": "6 Nb at 2.09–2.25 Å", "host_atoms_that_moved_over_0.3_bonds": 0, "Lowdin_charge_e": -0.61, "moment_added_to_the_cell_muB": 0.0, "atoms": ["N 0.00 0.00 0.00", "Nb 1.63 1.05 0.79", "Nb -1.61 1.21 0.62", "Nb 1.26 -1.53 -0.74", "Nb -1.41 -1.34 -0.84", "Nb 0.34 1.05 -1.93", "Nb -0.38 -1.24 1.83", "Nb 2.17 -1.51 2.04", "Nb -0.45 3.37 -0.64", "Nb -0.66 1.17 3.34", "Nb -2.70 1.27 -2.04", "Nb 0.43 -1.36 -3.45", "Nb -3.05 -1.05 1.96", "Nb 0.30 -3.80 0.66", "Nb 0.56 3.31 2.07", "Nb 3.81 -1.42 -0.52", "Nb -4.01 -1.00 -0.69", "Nb 2.58 3.25 -0.61", "Nb -2.16 -1.13 -3.45"]}, "in_the_perfect_crystal": {"nearest_atoms": "6 Nb at 2.02–2.22 Å", "host_atoms_that_moved_over_0.3_bonds": 0, "Lowdin_charge_e": -0.6, "moment_added_to_the_cell_muB": 0.0, "atoms": ["N 0.00 0.00 0.00", "Nb 1.17 0.00 -1.65", "Nb -1.17 0.00 1.65", "Nb 1.82 0.00 1.23", "Nb -1.82 0.00 -1.23", "Nb 0.00 2.22 0.00", "Nb 0.00 -2.22 0.00", "Nb -0.94 -2.32 -2.66", "Nb 0.94 2.32 2.66", "Nb -0.94 2.33 -2.66", "Nb 0.94 -2.33 2.66", "Nb 2.86 2.32 -0.05", "Nb 2.86 -2.32 -0.05", "Nb -2.86 -2.32 0.05", "Nb -2.86 2.32 0.05", "Nb 0.00 0.00 4.01", "Nb 1.94 -2.37 -2.75", "Nb -1.94 2.37 2.75", "Nb 1.94 2.37 -2.75", "Nb -1.94 -2.37 2.75", "Nb 3.88 0.00 -1.40", "Nb -3.88 0.00 1.40"]}}, "run_times": ["PBEsol relaxation of the host alone in the dipole's cell, with a search for lower electronic states, in our DFT code (414 atoms): 116 s on one H200.", "a search of a defect's sites and shapes, with the learned potential PET-MAD, 2 runs (216 to 414 atoms): 191 to 261 s each on 16 vCPUs (AMD EPYC).", "PBEsol relaxation of the defect in the dipole's cell, with a search for lower electronic states, in our DFT code, 3 runs (415 atoms): 82 to 85 s each on one H100.", "PBEsol single point of the host alone in the dipole's cell, on a finer mesh, in our DFT code (414 atoms): 38 s on one H200.", "PBEsol single point of the defect in the dipole's cell, on a finer mesh, in our DFT code (415 atoms): 35 s on one H100.", "r²SCAN single point of the defect in the dipole's cell, with a search for lower electronic states, in our DFT code (415 atoms): 127 s on one H100.", "r²SCAN single point of the host alone in the dipole's cell, with a search for lower electronic states, in our DFT code (414 atoms): 129 s on one H200.", "RPBE single point of the defect in the dipole's cell, with a search for lower electronic states, in our DFT code (415 atoms): 71 s on one H100.", "RPBE single point of the host alone in the dipole's cell, with a search for lower electronic states, in our DFT code (414 atoms): 71 s on one H200.", "PBEsol relaxation of the host alone in the perfect supercell, with a search for lower electronic states, in our DFT code (216 atoms): 700 s on 16 vCPUs (AMD EPYC).", "PBEsol relaxation of the defect in the perfect supercell, with a search for lower electronic states, in our DFT code (217 atoms): 29 s on one H100.", "PBEsol single point of the host alone in the perfect supercell, on a finer mesh, in our DFT code (216 atoms): 21 s on one H100.", "PBEsol single point of the defect in the perfect supercell, on a finer mesh, in our DFT code (217 atoms): 23 s on one H100.", "r²SCAN single point of the defect in the perfect supercell, with a search for lower electronic states, in our DFT code (217 atoms): 41 s on one H100.", "r²SCAN single point of the host alone in the perfect supercell, with a search for lower electronic states, in our DFT code (216 atoms): 1,502 s on 16 vCPUs (AMD EPYC).", "RPBE single point of the defect in the perfect supercell, with a search for lower electronic states, in our DFT code (217 atoms): 26 s on one H100.", "RPBE single point of the host alone in the perfect supercell, with a search for lower electronic states, in our DFT code (216 atoms): 779 s on 16 vCPUs (AMD EPYC)."]}